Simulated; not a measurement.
{"reaction": "WH3Cl3 + BH3 → WH4Cl2 + BH2Cl", "what": "Exchange of ligands in the gas: Cl on W changes places with H on the B of BH3.", "about": "One reaction of two uncharged molecules in the gas. The first is a precursor for atomic layer or chemical vapour deposition, a fragment of one or the product of its earlier exchanges, and the other a co-reactant, etchant, by-product or radical that it may meet. Such reactions run where doses overlap, and are only analogues of those on a surface. The reaction was listed by rule, so the same pair may react faster in another way, and its molecules may never have been made. Each is taken as a monomer, though some, such as BH3 and many of Al's, dimerise. Formulas show which atoms are joined, and no multiple bonds.", "method": {"program": "PySCF 2.15.1, in Gaussian basis sets with density fitting. Elements beyond Kr have scalar-relativistic core potentials, and lighter ones no relativity.", "search": "The learned potential OrbMol-v2 searched each molecule's shapes, conformers and spins. It sought the path from random guesses with the bonds half made, and by drawing the free molecules together, and followed each saddle down on both sides. Isomers of one complex are taken to interconvert freely.", "structures": "The lowest few forms of each molecule and the lowest path's saddles were relaxed in ωB97X-D3(BJ), in def2-TZVP with def2-SVP on C and H. So were that path's intermediates, and the reactants' complex and the deepest one where the potential binds them by over 34 kJ/mol, in one whole spin. That functional also gave the harmonic vibrations (by finite differences), the dipoles, the Mayer bond orders and the Hirshfeld charges, whose free atoms are spherical, spin-restricted Hartree–Fock ones.", "energies": "Single points on those structures in def2-TZVPD, with no counterpoise correction. ωB97M-V is the main method, and each molecule has the spin that is lowest in it. Open shells are unrestricted, and so is a singlet saddle, pair's complex or molecule with a partly filled d shell, where ωB97X-D3(BJ) finds that lower. Those states were tested for stability only in that functional, from which the others start. The d⁰ molecules of Cr, Ru and Os were tested too, unless a doubt says otherwise, but are taken as open shells only where all four functionals prefer that by 8 kJ/mol or more, since exact exchange favours it. Other singlet molecules are restricted and untested. r²SCAN has no exact exchange, and usually puts barriers too low. Spin–orbit coupling is left out, but for the levels of free O, OH and halogen atoms, which are from separate first-order PBE0 runs in our DFT code.", "CCSD(T)": "On restricted Hartree–Fock orbitals with a frozen core, in def2-TZVPP, plus MP2's change on going to def2-QZVPP. It isn't extrapolated to a complete basis. Transition metals' outer s and p shells, and the d shells of Ga to Br and In to I, are correlated in these valence bases with no counterpoise correction, which overbinds their saddles and complexes (by up to 26 kJ/mol, or 39%, in a few tests in MP2).", "thermal_terms": "Ideal gases at 1 bar, of rigid rotors with unscaled harmonic vibrations, each in one conformer. The entropy of modes under about 100 cm⁻¹ is damped by Grimme's formula. All the methods share these terms.", "rates": "Transition-state theory from the free reactants over each saddle, with Eckart's tunnelling. That is in series with their meeting, as hard spheres 5 Å across, and with the products' parting, by detailed balance with such a meeting (or for a single product, with its falling apart at kT/h). They're forward rates, in the limit of high pressure, with any complex in a steady state. An error of 10 kJ/mol changes one eightfold at 300 °C. The shared entropies' error can be tenfold too, and isn't in the spread."}, "known_errors": ["Against measurements on small molecules, ωB97M-V missed three of our five marks. Its reaction enthalpies are off by 7 kJ/mol on average (8%) in 27 cases with no transition metal, which passed, and by 20 (24%) in 14 with one, which missed. Its 16 rates of abstraction are off threefold on average, which passed. Its 12 other rates are off twentyfold, and their changes between like cases by 106%, which missed. The worst are its only two of transition metals: Ti(NMe2)4 with NH3 is ten million times too slow, for no known reason, and Fe(CO)4 with H2, which changes spin, 20,000 times too fast. Its 20 activation energies are off by 7 kJ/mol (42%), which missed. In that order CCSD(T), which lacks that Ti case, is off by 6%, 16%, elevenfold, eightfold and 21%. Four more cases have no calculated rate. Nearly all the rates are of silanes and germanes, and none is of Mo, W, Ru, Rh or Ir, nor of an exchange between centres, a silylation, an addition to an oxo or a transfer of O.", "In 47 random cases with a rate, most of them small, a separate search from other random starts gave one over ten times higher in 1 (2%), by 300,000 times, and over ten times lower in 2.", "DFT refines only the potential's lowest saddle for a stage, unless that fails. "], "molecules": {"WH3Cl3": {"search": "This form is from a further search, which made its ligands change places. It's 38 kJ/mol under the first search's in ωB97M-V.", "spin": "singlet", "reacting_bonds": ["W–Cl 2.26 Å, order 1.15"], "charges_e": ["W +0.44"], "dipole_D": 0.54, "symmetry_number": 3}, "BH3": {"spin": "singlet", "reacting_bonds": ["B–H 1.20 Å, order 0.98"], "charges_e": ["B +0.18"], "dipole_D": 0.0, "symmetry_number": 6}, "WH4Cl2": {"search": "This form is from a further search, which started from its ligands in random directions. It's 21 kJ/mol under the first search's in ωB97M-V, from which the path was sought.", "spin": "singlet", "reacting_bonds": ["W–H 1.67 Å, order 0.90"], "charges_e": ["W +0.42"], "dipole_D": 0.42, "symmetry_number": 1}, "BH2Cl": {"spin": "singlet", "reacting_bonds": ["B–Cl 1.74 Å, order 1.32"], "charges_e": ["B +0.17"], "dipole_D": 0.64, "symmetry_number": 2}}, "reaction_enthalpy_at_298_K_kJ_mol": {"ωB97M-V": 4.3, "PW6B95-D3(BJ)": 9.2, "PBE0-D3(BJ)": 7.3, "r²SCAN-D4": 12.0, "CCSD(T)": 9.3, "range": "7.7 kJ/mol, 91% of their mean size", "signs": "agree"}, "of_which_zero_point_kJ_mol": 1.7, "reaction_entropy_at_298_K_J_mol_K": 25.7, "ωB97M-V_reaction_free_energy_at_1_bar_kJ_mol": {"100 °C": -5.4, "200 °C": -8.1, "300 °C": -10.7, "400 °C": -13.4}, "paths": [{"whole_spin": "singlet", "tries": 64, "path": "The lowest found. A lower one may exist.", "stages": [{"no_barrier": "On the potential the free reactants can fall together into the products' complex with no barrier. ωB97X-D3(BJ) single points at 22 places on that approach, from +3 to -92 kJ/mol over those molecules in their lowest spins, show none over 4 kJ/mol, though one between two of them wouldn't show, and that functional and basis tend to bind more than ωB97M-V does."}], "lowest_complexes_found": [{"what": "the products' complex", "enthalpy_over_the_free_reactants_at_298_K_kJ_mol": {"ωB97M-V": -104.2, "PW6B95-D3(BJ)": -113.5, "PBE0-D3(BJ)": -119.9, "r²SCAN-D4": -110.7, "range": "15.7 kJ/mol, 14% of their mean size", "signs": "agree"}, "entropy_at_298_K_J_mol_K": -142.4, "parting": ["W–Cl 2.71 Å, order 0.23", "B–H 1.32 Å, order 0.57"], "forming": ["W–H 1.88 Å, order 0.39", "B–Cl 1.84 Å, order 1.02"], "other_bonds_between_the_two": ["W–B 2.22 Å, order 0.47", "W–H 1.90 Å, order 0.34"], "charge_on_the_first_reactants_atoms_e": -0.01}, {"what": "the reactants' complex", "enthalpy_over_the_free_reactants_at_298_K_kJ_mol": {"ωB97M-V": -68.5, "PW6B95-D3(BJ)": -87.3, "PBE0-D3(BJ)": -90.2, "r²SCAN-D4": -87.8, "range": "21.7 kJ/mol, 26% of their mean size", "signs": "agree"}, "entropy_at_298_K_J_mol_K": -145.6, "parting": ["W–Cl 2.29 Å, order 1.18", "B–H 1.29 Å, order 0.60"], "forming": ["W–H 1.89 Å, order 0.35", "B–Cl 3.39 Å, order 0.00"], "other_bonds_between_the_two": ["W–B 2.14 Å, order 0.65", "W–H 2.06 Å, order 0.23", "H–B 1.30 Å, order 0.54"], "charge_on_the_first_reactants_atoms_e": -0.04}]}], "rates": {"no_saddle": "The methods enter only by the reaction's free energy, so their agreement says nothing of the rate's error.", "°C": [100, 200, 300, 400], "log10_rate_constant_cm3_per_molecule_and_s": {"ωB97M-V": [-9.3, -9.3, -9.2, -9.2], "PW6B95-D3(BJ)": [-9.6, -9.4, -9.3, -9.2], "PBE0-D3(BJ)": [-9.5, -9.3, -9.3, -9.2], "r²SCAN-D4": [-9.9, -9.6, -9.4, -9.3], "CCSD(T)": [-9.6, -9.4, -9.3, -9.2], "range": [0.6, 0.3, 0.2, 0.1]}, "ωB97M-V_log10_chance_per_collision": [-0.1, -0.1, -0.1, -0.1], "ωB97M-V_limited_at_300_°C_by": "the reactants' meeting, so this is only a ceiling, and the need to line up can make the real rate far lower"}, "run_times": ["search over shapes, conformers and spins, with the learned potential OrbMol-v2, 4 runs (4 to 7 atoms): 12 to 27 s each on 4 vCPUs (AMD EPYC).", "ωB97X-D3(BJ) relaxations and vibrations, and single points in four functionals, in PySCF, 4 runs (7 atoms): 278 to 413 s each on 8 vCPUs (AMD EPYC, Intel Xeon).", "search for forms with the ligands in other places, with the learned potential OrbMol-v2, 3 runs (7 atoms): 19 to 32 s each on 4 vCPUs (AMD EPYC, Intel Xeon).", "ωB97X-D3(BJ) relaxations and vibrations, and single points in four functionals, in PySCF, 3 runs (4 to 7 atoms): 14 to 285 s each on 4 vCPUs (AMD EPYC, Intel Xeon).", "search for a reaction's path, with the learned potential OrbMol-v2 (11 atoms): 279 s on 16 vCPUs (AMD EPYC).", "ωB97X-D3(BJ) single points along a path, in PySCF (11 atoms): 264 s on 8 vCPUs (AMD EPYC).", "ωB97X-D3(BJ) relaxation of a complex, its vibrations, and single points in four functionals, in PySCF, 2 runs (11 atoms): 523 to 650 s each on 8 vCPUs (AMD EPYC).", "CCSD(T) in a triple-zeta basis, and MP2 in that and a quadruple-zeta one, in PySCF, 2 runs (7 atoms): 218 to 504 s each on 8 vCPUs (AMD EPYC).", "CCSD(T) in a triple-zeta basis, and MP2 in that and a quadruple-zeta one, in PySCF, 2 runs (4 atoms): 5 to 42 s each on 4 vCPUs (AMD EPYC)."]}